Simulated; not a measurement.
{"formula": "Ca11InP9", "space_group": "Iba2", "property": "effective masses", "method": {"name": "r²SCAN without spin–orbit coupling or phonons, as the bare bands' conductivity masses, averaged over each edge's carriers at 300 K", "program": "The DFT code and BoltzTraP2 26.3.1", "known_error": "In our tests against HSE06 with spin–orbit coupling, r²SCAN's mean masses were 8% off for the electrons of 12 semiconductors and 13% off for the holes of nine, which were mostly too light."}, "notes": ["A carrier's mass is the harmonic mean over directions.", "The distance to the next band is the least at one k-point, among the states within 0.1 eV of the edge.", "Coordinates of k are in the reciprocal axes of the conventional cell.", "The remaining notes are on the crystal's structure and ground state.", "The gap in r²SCAN is typically 20 to 30% too narrow, by our tests."], "structure": {"cell": {"a": 10.895, "b": 11.769, "c": 15.229}, "sites": [["Ca", "4a", 0, 0, 0], ["Ca", "8c", 0.0806, 0.2786, 0.0202], ["Ca", "8c", 0.0923, 0.2761, 0.335], ["Ca", "8c", 0.1576, 0.1881, 0.6758], ["Ca", "8c", 0.1817, 0.4483, 0.5479], ["Ca", "8c", 0.1845, 0.4487, 0.8065], ["In", "4a", 0, 0, 0.279], ["P", "4b", 0, 0.5, 0.4261], ["P", "8c", 0.0295, 0.4082, 0.1795], ["P", "8c", 0.135, 0.1224, 0.1736], ["P", "8c", 0.1451, 0.139, 0.8632], ["P", "8c", 0.1697, 0.1772, 0.4962]], "relaxed_in": "r²SCAN", "starting_structure": "a guess, made by putting other elements into another crystal's structure, and relaxing or resizing it with learned potentials"}, "values": {"electron_mass_mₑ": 1.7, "electron_masses_by_direction_mₑ": {"along b": 0.97, "along c": 1.4, "along a": 23}, "electron_density_of_states_mass_mₑ": 3.7, "effective_density_of_conduction_states_at_300_K_per_cm3": 1.8e+20, "conduction_bottom_at": "near k = (0, 0.52, 0)", "distance_to_the_next_conduction_band_eV": 0.08, "hole_mass_mₑ": 0.55, "hole_masses_by_direction_mₑ": {"along a": 0.34, "along c": 0.54, "along b": 1.6}, "hole_density_of_states_mass_mₑ": 0.63, "effective_density_of_valence_states_at_300_K_per_cm3": 1.3e+19, "valence_top_at": "Γ", "distance_to_the_next_valence_band_eV": 0.12}, "ground_state": {"method": "r²SCAN", "program": "dft", "energy_above_hull_meV_per_atom": 0, "magnetic_order": "none"}, "run_times": {"this_property": ["r²SCAN single point with band energies, 7 runs (42 atoms, 16 k-points): from 17 s (bands at 1 k-point) to 7.5 min (bands at 266 k-points) on 16 vCPUs (Intel Xeon), summing to 22 min.", "BoltzTraP2, band interpolation and Boltzmann transport (42 atoms, 10 bands, 442 irreducible k-points): 12 s on 4 vCPUs (AMD EPYC).", "Together these used 6.0 vCPU-hours."]}}